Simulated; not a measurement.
{"reaction": "WHBr4 + BH3 → WH2Br3 + BH2Br", "what": "Exchange of ligands in the gas: Br on W changes places with H on the B of BH3.", "about": "One reaction of two uncharged molecules in the gas. The first is a precursor for atomic layer or chemical vapour deposition, a fragment of one or the product of its earlier exchanges, and the other a co-reactant, etchant, by-product or radical that it may meet. Such reactions run where doses overlap, and are only analogues of those on a surface. The reaction was listed by rule, so the same pair may react faster in another way, and its molecules may never have been made. Each is taken as a monomer, though some, such as BH3 and many of Al's, dimerise. Formulas show which atoms are joined, and no multiple bonds.", "method": {"program": "PySCF 2.15.1, in Gaussian basis sets with density fitting. Elements beyond Kr have scalar-relativistic core potentials, and lighter ones no relativity.", "search": "The learned potential OrbMol-v2 searched each molecule's shapes, conformers and spins. It sought the path from random guesses with the bonds half made, and by drawing the free molecules together, and followed each saddle down on both sides. Isomers of one complex are taken to interconvert freely.", "structures": "The lowest few forms of each molecule and the lowest path's saddles were relaxed in ωB97X-D3(BJ), in def2-TZVP with def2-SVP on C and H. So were that path's intermediates, and the reactants' complex and the deepest one where the potential binds them by over 34 kJ/mol, in one whole spin. That functional also gave the harmonic vibrations (by finite differences), the dipoles, the Mayer bond orders and the Hirshfeld charges, whose free atoms are spherical, spin-restricted Hartree–Fock ones. A structure that is marked as repeated is ωB97X-V's instead, as are its vibrations.", "energies": "Single points on those structures in def2-TZVPD, with no counterpoise correction. ωB97M-V is the main method, and each molecule has the spin that is lowest in it. Open shells are unrestricted, and so is a singlet saddle, pair's complex or molecule with a partly filled d shell, where ωB97X-D3(BJ) finds that lower. Those states were tested for stability only in that functional, from which the others start. The d⁰ molecules of Cr, Ru and Os were tested too, unless a doubt says otherwise, but are taken as open shells only where all four functionals prefer that by 8 kJ/mol or more, since exact exchange favours it. Other singlet molecules are restricted and untested. r²SCAN has no exact exchange, and usually puts barriers too low. Spin–orbit coupling is left out, but for the levels of free O, OH and halogen atoms, which are from separate first-order PBE0 runs in our DFT code.", "CCSD(T)": "On restricted Hartree–Fock orbitals with a frozen core, in def2-TZVPP, plus MP2's change on going to def2-QZVPP. It isn't extrapolated to a complete basis. Transition metals' outer s and p shells, and the d shells of Ga to Br and In to I, are correlated in these valence bases with no counterpoise correction, which overbinds their saddles and complexes (by up to 26 kJ/mol, or 39%, in a few tests in MP2).", "thermal_terms": "Ideal gases at 1 bar, of rigid rotors with unscaled harmonic vibrations, each in one conformer. The entropy of modes under about 100 cm⁻¹ is damped by Grimme's formula. All the methods share these terms."}, "known_errors": ["Against measurements on small molecules, ωB97M-V missed three of our five marks. Its reaction enthalpies are off by 7 kJ/mol on average (8%) in 27 cases with no transition metal, which passed, and by 20 (24%) in 14 with one, which missed. Its 16 rates of abstraction are off threefold on average, which passed. Its 12 other rates are off twentyfold, and their changes between like cases by 106%, which missed. The worst are its only two of transition metals: Ti(NMe2)4 with NH3 is ten million times too slow, for no known reason, and Fe(CO)4 with H2, which changes spin, 20,000 times too fast. Its 20 activation energies are off by 7 kJ/mol (42%), which missed. In that order CCSD(T), which lacks that Ti case, is off by 6%, 16%, elevenfold, eightfold and 21%. Four more cases have no calculated rate. Nearly all the rates are of silanes and germanes, and none is of Mo, W, Ru, Rh or Ir, nor of an exchange between centres, a silylation, an addition to an oxo or a transfer of O.", "In 47 random cases with a rate, most of them small, a separate search from other random starts gave one over ten times higher in 1 (2%), by 300,000 times, and over ten times lower in 2.", "DFT refines only the potential's lowest saddle for a stage, unless that fails. "], "molecules": {"WHBr4": {"spin": "doublet", "reacting_bonds": ["W–Br 2.42 Å, order 1.16"], "charges_e": ["W +0.38"], "dipole_D": 0.37, "symmetry_number": 2}, "BH3": {"spin": "singlet", "reacting_bonds": ["B–H 1.20 Å, order 0.98"], "charges_e": ["B +0.18"], "dipole_D": 0.0, "symmetry_number": 6}, "WH2Br3": {"spin": "doublet", "reacting_bonds": ["W–H 1.66 Å, order 0.92"], "charges_e": ["W +0.35"], "dipole_D": 0.55, "symmetry_number": 1}, "BH2Br": {"spin": "singlet", "reacting_bonds": ["B–Br 1.89 Å, order 1.34"], "charges_e": ["B +0.15"], "dipole_D": 0.66, "symmetry_number": 2}}, "reaction_enthalpy_at_298_K_kJ_mol": {"ωB97M-V": -13.2, "PW6B95-D3(BJ)": -0.7, "PBE0-D3(BJ)": -7.2, "r²SCAN-D4": -1.8, "CCSD(T)": -9.9, "range": "12.5 kJ/mol, of values near zero", "signs": "too near zero to tell"}, "of_which_zero_point_kJ_mol": 0.4, "reaction_entropy_at_298_K_J_mol_K": 31.9, "ωB97M-V_reaction_free_energy_at_1_bar_kJ_mol": {"100 °C": -25.5, "200 °C": -29.2, "300 °C": -33.1, "400 °C": -37.0}, "doubts": ["An open 5d shell has strong spin–orbit coupling, which is left out, and can move these energies by tens of kJ/mol.", "Some of these results are doubtful; see the notes after them."], "notes_on_the_results": {"doubts": ["Only one of the two searches found the lowest saddle on the potential, which isn't the one here, and it found no other near it. So this pair's saddles are easily missed, and a far lower one may exist.", "Its highest saddle lies below the free reactants in electronic energy, where transition-state theory overstates the rate.", "The other search's path has no rate, and may lie lower, so the real rate may be far higher than the one given."]}, "run_times": ["search over shapes, conformers and spins, with the learned potential OrbMol-v2, 4 runs (4 to 6 atoms): 12 to 17 s each on 4 vCPUs (AMD EPYC, Intel Xeon).", "ωB97X-D3(BJ) relaxations and vibrations, and single points in four functionals, in PySCF, 3 runs (6 atoms): 1,287 to 2,818 s each on 16 vCPUs (AMD EPYC, Intel Xeon).", "ωB97X-D3(BJ) relaxations and vibrations, and single points in four functionals, in PySCF, 2 runs (4 atoms): 14 to 43 s each on 4 vCPUs (AMD EPYC).", "search for a reaction's path, with the learned potential OrbMol-v2, 2 runs (10 atoms): 192 to 334 s each on 16 vCPUs (AMD EPYC).", "ωB97X-D3(BJ) single points along a path, in PySCF, 2 runs (10 atoms): 2,274 to 2,892 s each on 8 vCPUs (AMD EPYC).", "ωB97X-D3(BJ) saddle search and vibrations, and single points in four functionals, in PySCF, 2 runs (10 atoms): 2,466 to 10,897 s each on 8 vCPUs (AMD EPYC).", "ωB97X-V saddle search and vibrations, and single points in four functionals, in PySCF (10 atoms): 4,738 s on 32 vCPUs (AMD EPYC).", "ωB97X-D3(BJ) relaxation of a complex, its vibrations, and single points in four functionals, in PySCF, 4 runs (10 atoms): 3,771 to 4,395 s each on 8 vCPUs (AMD EPYC).", "ωB97X-V relaxation of a complex, its vibrations, and single points in four functionals, in PySCF, 2 runs (10 atoms): 2,079 to 4,004 s each on 32 vCPUs (AMD EPYC).", "CCSD(T) in a triple-zeta basis, and MP2 in that and a quadruple-zeta one, in PySCF (6 atoms): 5,415 s on 32 vCPUs (AMD EPYC).", "CCSD(T) in a triple-zeta basis, and MP2 in that and a quadruple-zeta one, in PySCF, 2 runs (4 atoms): 5 to 48 s each on 4 vCPUs (AMD EPYC).", "search for forms with the ligands in other places, with the learned potential OrbMol-v2 (6 atoms): 22 s on 4 vCPUs (AMD EPYC).", "CCSD(T) in a triple-zeta basis, and MP2 in that and a quadruple-zeta one, in PySCF (6 atoms): 3,387 s on 16 vCPUs (AMD EPYC)."]}